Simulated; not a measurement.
{"formula": "PdPTe", "space_group": "Pbcn", "property": "Bader charges", "method": {"name": "r²SCAN+rVV10, with Bader's analysis of the density", "program": "our DFT code", "known_error": "In our tests on over 100 crystals, our DFT code's and VASP's mean charges of an element differed by 0.01 e in the median, and by about 0.3 e at most, in perchlorates, where our DFT code's match a calculation with all the electrons."}, "notes": ["A Bader charge is not an oxidation state: in a salt it's usually smaller, and in an alloy it also counts how the atoms share the space.", "Our own script averages the atoms' charges, and gives any maximum of the density on a bond between two like atoms of a non-metal or metalloid to those atoms.", "The values leave out spin–orbit coupling.", "The remaining notes are on the crystal's structure and ground state.", "Without spin–orbit coupling, a narrow gap in r²SCAN+rVV10 of a compound of Sb, Te, Hg or Tl can be too wide as well as too narrow."], "caution": "The crystal's structure or ground state is in some doubt; see the notes after the results.", "structure": {"cell": {"a": 14.175, "b": 6.101, "c": 6.16}, "sites": [["Pd", "8d", 0.1042, 0.2317, 0.1441], ["P", "8d", 0.0753, 0.1144, 0.7884], ["Te", "8d", 0.1563, 0.3698, 0.5266]], "relaxed_in": "r²SCAN+rVV10", "starting_structure": "a guess, made by putting other elements into another crystal's structure, and relaxing or resizing it with learned potentials"}, "values": {"mean_charges_e": {"Pd": -0.07, "P": -0.03, "Te": 0.1}, "mean_basin_volumes_Å3": {"Pd": 19.7, "P": 17.4, "Te": 29.5}}, "ground_state": {"method": "r²SCAN+rVV10", "program": "our DFT code", "energy_above_hull_meV_per_atom": 87, "magnetic_order": "none"}, "notes_on_the_results": {"notes": ["The remaining notes are on the crystal's structure and ground state.", "Learned potentials relaxed some other structures of this formula and put them higher, and DFT didn't calculate them, so one may still be lower."]}, "run_times": {"this_property": ["Our DFT code, r²SCAN+rVV10 single point with Bader charges (24 atoms, 72 k-points): 50 s on 16 vCPUs (Intel Xeon)."]}}